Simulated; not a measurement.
{"series": "The (100) films of CoSi (B20) with both faces ending in Co and Si that, as cut, lies 0.87 Å above the next layer, of Co and Si, with F on the upper face", "what_changes": "the thickness", "about": "These values are gathered from the members' own records, and the series may have further members that aren't given here. A pair of members is compared in the methods that have both. The methods disagree on it if two put it in opposite orders, each by more than any stated margin, and it's otherwise too close to tell if one is within that margin. Signs are counted likewise. A percentage is null where the mean size is within the margin. Agreement between methods doesn't show that they're right.", "quantities": [{"quantity": "the ballistic conductance per area along [010], in 1/(fΩ m²)", "methods_and_checks": [{"for": ["0.66 nm, of Co6FSi6"], "about": "Plane-wave DFT in VASP, for perfect, free-standing cuts through the crystal, relaxed in r²SCAN, and scaled to each other method's lattice. The cover has one atom in each repeat of the bare film, or 5.2 per nm². It's perfectly ordered, so it changes the bands but scatters nothing. Its atoms lie 4.4 Å apart, in rows that are 4.4 Å apart and run at 0° to [010] and 90° to [001]. Sizes are nominal. The ballistic conductance counts the open channels at 300 K, and isn't a resistivity. It hasn't been checked against measurements."}, {"for": ["1.10 nm, of Co10FSi10", "1.75 nm, of Co16FSi16"], "about": "Plane-wave DFT in VASP, for perfect, free-standing cuts through the crystal, relaxed in r²SCAN, and scaled to each other method's lattice. The cover has one atom in each repeat of the bare film, or 5.2 per nm². It's perfectly ordered, so it changes the bands but scatters nothing. Its atoms lie 4.4 Å apart, in rows that are 4.4 Å apart and run at 0° to [010] and 90° to [001]. PBEsol+SOC has spin–orbit coupling. Sizes are nominal. The ballistic conductance counts the open channels at 300 K, and isn't a resistivity. It hasn't been checked against measurements."}], "members": [{"member": "0.66 nm, of Co6FSi6", "note": "It has moments in r²SCAN, unlike the bulk in these runs. r²SCAN tends to overestimate a metal's moments, so they may be too large or spurious. The methods differ by over half on the largest moment, which is part of their spread. Of the bare film. In RPBE the conductance changes by over half within 0.1 eV of the chemical potential, so a small error in the levels would move it much.", "r²SCAN": 0.324, "PBEsol": 0.294, "RPBE": 0.263}, {"member": "1.10 nm, of Co10FSi10", "note": "It has moments in r²SCAN, unlike the bulk in these runs. r²SCAN tends to overestimate a metal's moments, so they may be too large or spurious. The methods differ by over half on the largest moment, which is part of their spread.", "r²SCAN": 0.23, "PBEsol": 0.24, "RPBE": 0.228, "PBEsol+SOC": 0.24}, {"member": "1.75 nm, of Co16FSi16", "note": "It has moments in r²SCAN, unlike the bulk in these runs. r²SCAN tends to overestimate a metal's moments, so they may be too large or spurious. The methods differ by over half on the largest moment, which is part of their spread.", "r²SCAN": 0.175, "PBEsol": 0.214, "RPBE": 0.183, "PBEsol+SOC": 0.214}], "agreement": {"margin": 0.002, "all methods": {"on_each_member's_sign": {"agree": 3, "disagree": 0}, "on_each_pair's_order": {"agree": 3, "disagree": 0}}, "PBEsol against r²SCAN": {"on_each_member's_sign": {"agree": 3, "disagree": 0}, "on_each_pair's_order": {"agree": 3, "disagree": 0}, "mean_difference": 0.00633, "mean_absolute_difference_as_percent_of_the_mean_size": 10.8, "mean_absolute_difference_in_changes_between_members_as_percent_of_their_mean_size": 46.3}, "RPBE against r²SCAN": {"on_each_member's_sign": {"agree": 3, "disagree": 0}, "on_each_pair's_order": {"agree": 3, "disagree": 0}, "mean_difference": -0.0183, "mean_absolute_difference_as_percent_of_the_mean_size": 9.7, "mean_absolute_difference_in_changes_between_members_as_percent_of_their_mean_size": 46.3}, "PBEsol+SOC against r²SCAN": {"on_each_member's_sign": {"agree": 2, "disagree": 0}, "on_each_pair's_order": {"agree": 1, "disagree": 0}, "mean_difference": 0.0245, "mean_absolute_difference_as_percent_of_the_mean_size": 12.1, "mean_absolute_difference_in_changes_between_members_as_percent_of_their_mean_size": 52.7}}}, {"quantity": "the ballistic conductance per area along [001], in 1/(fΩ m²)", "methods_and_checks": [{"for": ["0.66 nm, of Co6FSi6"], "about": "Plane-wave DFT in VASP, for perfect, free-standing cuts through the crystal, relaxed in r²SCAN, and scaled to each other method's lattice. The cover has one atom in each repeat of the bare film, or 5.2 per nm². It's perfectly ordered, so it changes the bands but scatters nothing. Its atoms lie 4.4 Å apart, in rows that are 4.4 Å apart and run at 0° to [010] and 90° to [001]. Sizes are nominal. The ballistic conductance counts the open channels at 300 K, and isn't a resistivity. It hasn't been checked against measurements."}, {"for": ["1.10 nm, of Co10FSi10", "1.75 nm, of Co16FSi16"], "about": "Plane-wave DFT in VASP, for perfect, free-standing cuts through the crystal, relaxed in r²SCAN, and scaled to each other method's lattice. The cover has one atom in each repeat of the bare film, or 5.2 per nm². It's perfectly ordered, so it changes the bands but scatters nothing. Its atoms lie 4.4 Å apart, in rows that are 4.4 Å apart and run at 0° to [010] and 90° to [001]. PBEsol+SOC has spin–orbit coupling. Sizes are nominal. The ballistic conductance counts the open channels at 300 K, and isn't a resistivity. It hasn't been checked against measurements."}], "members": [{"member": "0.66 nm, of Co6FSi6", "note": "It has moments in r²SCAN, unlike the bulk in these runs. r²SCAN tends to overestimate a metal's moments, so they may be too large or spurious. The methods differ by over half on the largest moment, which is part of their spread. Of the bare film. In RPBE the conductance changes by over half within 0.1 eV of the chemical potential, so a small error in the levels would move it much.", "r²SCAN": 0.264, "PBEsol": 0.259, "RPBE": 0.216}, {"member": "1.10 nm, of Co10FSi10", "note": "It has moments in r²SCAN, unlike the bulk in these runs. r²SCAN tends to overestimate a metal's moments, so they may be too large or spurious. The methods differ by over half on the largest moment, which is part of their spread.", "r²SCAN": 0.178, "PBEsol": 0.218, "RPBE": 0.208, "PBEsol+SOC": 0.217}, {"member": "1.75 nm, of Co16FSi16", "note": "It has moments in r²SCAN, unlike the bulk in these runs. r²SCAN tends to overestimate a metal's moments, so they may be too large or spurious. The methods differ by over half on the largest moment, which is part of their spread.", "r²SCAN": 0.155, "PBEsol": 0.183, "RPBE": 0.161, "PBEsol+SOC": 0.183}], "agreement": {"margin": 0.002, "all methods": {"on_each_member's_sign": {"agree": 3, "disagree": 0}, "on_each_pair's_order": {"agree": 3, "disagree": 0}}, "PBEsol against r²SCAN": {"on_each_member's_sign": {"agree": 3, "disagree": 0}, "on_each_pair's_order": {"agree": 3, "disagree": 0}, "mean_difference": 0.021, "mean_absolute_difference_as_percent_of_the_mean_size": 12.2, "mean_absolute_difference_in_changes_between_members_as_percent_of_their_mean_size": 41.3}, "RPBE against r²SCAN": {"on_each_member's_sign": {"agree": 3, "disagree": 0}, "on_each_pair's_order": {"agree": 3, "disagree": 0}, "mean_difference": -0.004, "mean_absolute_difference_as_percent_of_the_mean_size": 14.1, "mean_absolute_difference_in_changes_between_members_as_percent_of_their_mean_size": 71.6}, "PBEsol+SOC against r²SCAN": {"on_each_member's_sign": {"agree": 2, "disagree": 0}, "on_each_pair's_order": {"agree": 1, "disagree": 0}, "mean_difference": 0.0335, "mean_absolute_difference_as_percent_of_the_mean_size": 20.1, "mean_absolute_difference_in_changes_between_members_as_percent_of_their_mean_size": 47.8}}}, {"quantity": "the adsorption energy over half a molecule, in eV", "methods_and_checks": [{"for": ["0.66 nm, of Co6FSi6"], "about": "Plane-wave DFT in VASP, for perfect, free-standing cuts through the crystal, relaxed in r²SCAN, and scaled to each other method's lattice. The cover has one atom in each repeat of the bare film, or 5.2 per nm². It's perfectly ordered, so it changes the bands but scatters nothing. Its atoms lie 4.4 Å apart, in rows that are 4.4 Å apart and run at 0° to [010] and 90° to [001]. Sizes are nominal. The ballistic conductance counts the open channels at 300 K, and isn't a resistivity. It hasn't been checked against measurements."}, {"for": ["1.10 nm, of Co10FSi10", "1.75 nm, of Co16FSi16"], "about": "Plane-wave DFT in VASP, for perfect, free-standing cuts through the crystal, relaxed in r²SCAN, and scaled to each other method's lattice. The cover has one atom in each repeat of the bare film, or 5.2 per nm². It's perfectly ordered, so it changes the bands but scatters nothing. Its atoms lie 4.4 Å apart, in rows that are 4.4 Å apart and run at 0° to [010] and 90° to [001]. PBEsol+SOC has spin–orbit coupling. Sizes are nominal. The ballistic conductance counts the open channels at 300 K, and isn't a resistivity. It hasn't been checked against measurements."}], "members": [{"member": "0.66 nm, of Co6FSi6", "note": "It has moments in r²SCAN, unlike the bulk in these runs. r²SCAN tends to overestimate a metal's moments, so they may be too large or spurious. The methods differ by over half on the largest moment, which is part of their spread. Of the bare film. In RPBE the conductance changes by over half within 0.1 eV of the chemical potential, so a small error in the levels would move it much.", "r²SCAN": -3.87, "PBEsol": -3.79, "RPBE": -3.59}, {"member": "1.10 nm, of Co10FSi10", "note": "It has moments in r²SCAN, unlike the bulk in these runs. r²SCAN tends to overestimate a metal's moments, so they may be too large or spurious. The methods differ by over half on the largest moment, which is part of their spread.", "r²SCAN": -3.92, "PBEsol": -3.76, "RPBE": -3.58}, {"member": "1.75 nm, of Co16FSi16", "note": "It has moments in r²SCAN, unlike the bulk in these runs. r²SCAN tends to overestimate a metal's moments, so they may be too large or spurious. The methods differ by over half on the largest moment, which is part of their spread.", "r²SCAN": -3.91, "PBEsol": -3.76, "RPBE": -3.59}], "agreement": {"margin": 0.03, "all methods": {"on_each_member's_sign": {"agree": 3, "disagree": 0}, "on_each_pair's_order": {"agree": 0, "disagree": 0, "too_close_to_tell": 3}}, "PBEsol against r²SCAN": {"on_each_member's_sign": {"agree": 3, "disagree": 0}, "on_each_pair's_order": {"agree": 0, "disagree": 0, "too_close_to_tell": 3}, "mean_difference": 0.13, "mean_absolute_difference_as_percent_of_the_mean_size": 3.3, "mean_absolute_difference_in_changes_between_members_as_percent_of_their_mean_size": 160.0}, "RPBE against r²SCAN": {"on_each_member's_sign": {"agree": 3, "disagree": 0}, "on_each_pair's_order": {"agree": 0, "disagree": 0, "too_close_to_tell": 3}, "mean_difference": 0.313, "mean_absolute_difference_as_percent_of_the_mean_size": 8.0, "mean_absolute_difference_in_changes_between_members_as_percent_of_their_mean_size": 120.0}}}]}